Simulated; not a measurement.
{"material": "P-3m1 GeSb₄Te₇(0001) on Fddd Sc₂S₃(001)", "family": "junctions of semiconductors and insulators", "design": {"substrate": "Sc2S3", "film": "GeSb4Te7", "fit": 1}, "method": "Our DFT code. r²SCAN+rVV10 with PAW at 480 eV and a dipole correction, on two stoichiometric slabs that meet at one interface, in vacuum. A metal's slab is about 12 Å thick, and another's about 18 to 22 Å, or less in the densest crystals. The learned potential PET-MAD, with D3, thins the strained film, relaxes each slab's far face, and searches the placings of a few stored endings. It moves a magnetic metal, and some other magnets, only as a whole, and those thin as a usual metal does. For up to three pairs of endings, DFT then relaxes up to 6 Å on each side of the interface, with the rest of the film rigid, and the same atoms of each slab alone. The values are those of the pair with the highest work of separation less the cost of its two cuts, which is the potential's less what the bare slabs gain in DFT. Band edges are the unstrained bulk crystals' in HSE06, plus spin–orbit shifts from r²SCAN in VASP where an element is as heavy as Cu (in a magnet, only with Se, Br, Te or I). They are lined up by the atoms' potentials in each slab's middle, and followed to the interface along any field there. Where a metal's carriers enter r²SCAN's own bands, they are read just behind the relaxed atoms. The crystals were relaxed once beforehand in VASP's r²SCAN+rVV10, and PET-MAD ranked their faces.", "check_against_measurements": {"summary": "The valence offsets were compared with published measurements on 103 pairs, whatever face was measured, and the conduction offsets on 40, many of them derived from measured gaps. They were 0.91 and 0.93 eV off (root mean square). Half of the valence offsets were within 0.38 eV, but 19 missed by over 1 eV, and the worst by 3.9 eV. Sorted afterwards, those with a face that is said to be made neutral by a partly filled plane, or with a warning of a field, did no better than predicting no change, and those with a gap of over 6 eV were about 1.2 eV off. The work and the dipole are unchecked. About a fifth of the library was added after this comparison: most of its magnets, ordered alloys and semimetals, every crystal of over 24 atoms, and those with Pr, Nd or a noble gas.", "properties": {"valence offset": {"bar": "missed, with a mean error in a change of 0.92 eV, against a bar of 0.35 and 1.76 for predicting no change", "least_change_taken_as_resolved": "0.95 eV"}, "conduction offset": {"bar": "missed, with a mean error in a change of 0.70 eV, against a bar of 0.35 and 1.42 for predicting no change", "least_change_taken_as_resolved": "0.95 eV"}}}, "known_limit": "Our DFT code often warns that a k-mesh, which is shifted off Γ, lacks the crystal's symmetry. For 107 bulk crystals with that warning, the HSE06 gaps were within 0.1 eV of VASP's. Its effect on the slabs is untested.", "no_result": "The band edges of bulk GeSb₄Te₇ couldn't be calculated, so no DFT was run on the interface. The electrons did not reach self-consistency.", "run_times": ["structure search with the learned potential PET-MAD and D3 (204 atoms): 237 s on 16 vCPUs (AMD EPYC).", "r²SCAN+rVV10 potentials and edges of a bulk crystal in our DFT code, 2 runs (12 to 20 atoms): 6 to 17 s each on 16 vCPUs (AMD EPYC).", "HSE06 band edges of a bulk crystal in our DFT code (20 atoms): 10 s on 60 vCPUs (AMD EPYC).", "HSE06 band edges of a bulk crystal in our DFT code (12 atoms): 36 s on 16 vCPUs (AMD EPYC).", "a step, with no result: 393 s on 16 vCPUs (AMD EPYC)."]}